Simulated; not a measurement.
{"formula": "Cu5Si2S7", "space_group": "C2", "property": "Bader charges", "method": {"name": "r²SCAN, with Bader's analysis of the density", "program": "our DFT code", "known_error": "In our tests on over 100 crystals, our DFT code's and VASP's mean charges of an element differed by 0.01 e in the median, and by about 0.3 e at most, in perchlorates, where our DFT code's match a calculation with all the electrons."}, "notes": ["Sites are numbered by element in the order of the structure's list, and are given only where an element's atoms differ by 0.05 e or more.", "A Bader charge is not an oxidation state: in a salt it's usually smaller, and in an alloy it also counts how the atoms share the space.", "Our own script averages the atoms' charges, and gives any maximum of the density on a bond between two like atoms of a non-metal or metalloid to those atoms.", "Electrons between the atoms, as in an electride, count as an atom's unless the density has a maximum there."], "structure": {"cell": {"a": 11.506, "b": 5.28, "c": 8.123, "beta": 98.62}, "sites": [["Cu", "2a", 0, 0, 0], ["Cu", "4c", 0.1418, 0.9829, 0.4337], ["Cu", "4c", 0.2106, 0.4922, 0.1409], ["Si", "4c", 0.0736, 0.506, 0.7175], ["S", "2b", 0, 0.2643, 0.5], ["S", "4c", 0.0652, 0.7351, 0.2176], ["S", "4c", 0.1408, 0.2534, 0.9141], ["S", "4c", 0.2133, 0.7262, 0.6483]], "relaxed_in": "r²SCAN", "starting_structure": "a guess, made by putting other elements into another crystal's structure, and relaxing or resizing it with learned potentials"}, "values": {"mean_charges_e": {"Cu": 0.58, "Si": 2.59, "S": -1.15}, "charges_of_unlike_sites_e": {"S1": -1.27, "S2": -1.13, "S3": -1.13, "S4": -1.14}, "mean_basin_volumes_Å3": {"Cu": 13.2, "Si": 6.3, "S": 23.6}}, "ground_state": {"method": "r²SCAN", "program": "our DFT code", "energy_above_hull_meV_per_atom": 0, "magnetic_order": "none"}, "run_times": {"this_property": ["Our DFT code, r²SCAN single point with Bader charges (14 atoms, 400 k-points): 31 s on 16 vCPUs (AMD EPYC)."]}}